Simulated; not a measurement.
{"formula": "LaSbO3", "space_group": "P2_1/m", "property": "orbital make-up of the electronic states", "method": {"name": "r²SCAN+rVV10, with Löwdin's projections of the states", "program": "our DFT code", "known_error": "In our tests on 61 crystals, our DFT code and VASP agreed within 0.05 eV on a centre and 1 point on a share nine times in ten, but another choice of orbitals often changes a share by 10 to 60% of itself, and typically moves a centre by 0.1 eV, or by 0.3 for an early metal's d and 0.7 for a metal's p."}, "notes": ["Our DFT code projects the states on free atoms' orbitals, made orthogonal by Löwdin's method, and our own script averages over energy, so counts and shares are approximate.", "A shell's centre is the mean energy of the middle 80% of its filled states, over all its element's atoms, and its marks are the means around their 10% and 90% points. Its count includes its share of the bonds, so a formally empty shell has one too.", "What a shell has below the lowest energy that is counted, as in the 2s bands of N, O and F, is left out, so its count can be short.", "Energies are from the valence-band top, and states are counted down to −12 eV, or −17 for Sb 5s. A shell may have gaps between its marks, so its centre is a mean and needn't be a level. Weight in a distant band can pull a mark far out, and the centre too.", "The shares of the highest filled and the lowest empty state are means over any states that are degenerate with them. Those within 0.3 eV can differ, since a flatter band nearby can outweigh that state.", "The rest of the states lies in shells that aren't named, such as most elements' outer s, or in no orbital, as between the atoms. Most metals' empty p shells aren't projected on, so their neighbours' counts and shares take in part of that weight.", "The d shell of La is wide enough to take in part of the neighbours' states, so its weight in the filled states can be too high.", "The f shell of La is empty in the free atom, so its count is mixed in from other states, and its weight in the filled states depends much on the projection.", "These states are calculated without spin–orbit coupling, which would split Sb 5p.", "The remaining notes are on the crystal's structure and ground state.", "The gap in r²SCAN+rVV10 is typically 20 to 30% too narrow, by our tests."], "values": {"filled_shells": {"La 5d": {"electrons_per_atom": 1.1, "centre_eV": -3.84, "lower_mark_eV": -5.9, "upper_mark_eV": -1.9}, "La 4f": {"electrons_per_atom": 0.2, "centre_eV": -2.84, "lower_mark_eV": -4.8, "upper_mark_eV": -1.4}, "Sb 5s": {"electrons_per_atom": 1.3, "centre_eV": -7.07, "lower_mark_eV": -9.6, "upper_mark_eV": -0.8}, "Sb 5p": {"electrons_per_atom": 1.6, "centre_eV": -4.23, "lower_mark_eV": -6.3, "upper_mark_eV": -1.0}, "O 2p": {"electrons_per_atom": 4.9, "centre_eV": -3.22, "lower_mark_eV": -5.8, "upper_mark_eV": -1.5}}, "shares_within_0.3_eV_of_the_valence_band_top_percent": {"O 2p": 48, "Sb 5p": 23, "Sb 5s": 18, "La 5d": 6, "La 4f": 1, "the rest": 4}, "shares_within_0.3_eV_of_the_conduction_band_bottom_percent": {"Sb 5p": 55, "O 2p": 22, "La 5d": 8, "La 4f": 2, "Sb 5s": 1, "the rest": 12}, "shares_of_the_highest_filled_state_percent": {"O 2p": 46, "Sb 5p": 25, "Sb 5s": 19, "La 5d": 6, "La 4f": 1, "the rest": 4}, "shares_of_the_lowest_empty_state_percent": {"Sb 5p": 55, "O 2p": 23, "La 5d": 9, "La 4f": 1, "the rest": 12}}, "structure": {"cell": {"a": 4.205, "b": 5.453, "c": 6.91, "beta": 100.34}, "sites": [["La", "2e", 0.2029, 0.25, 0.3489], ["Sb", "2e", 0.3625, 0.25, 0.8578], ["O", "2e", 0.8439, 0.25, 0.8217], ["O", "4f", 0.2943, 0.5025, 0.6511]], "relaxed_in": "r²SCAN+rVV10", "starting_structure": "a guess, made by putting other elements into another crystal's structure, and relaxing or resizing it with learned potentials"}, "ground_state": {"method": "r²SCAN+rVV10", "program": "our DFT code", "energy_above_hull_meV_per_atom": 73, "magnetic_order": "none"}, "run_times": {"this_property": ["Our DFT code, r²SCAN+rVV10 single point with density of states (10 atoms, 120 k-points, 1,120-point k-mesh for the density of states): 20 s on 16 vCPUs (AMD EPYC)."]}}